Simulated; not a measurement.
{"material": "amorphous Si₉₁La₉ oxynitride with 6% N", "family": "silicate, aluminate and oxynitride glasses", "design": {"Al": 0, "Mg": 0, "Sr": 0, "La": 9, "Y": 0, "Sc": 0, "Ta": 0, "Ti": 0, "nitrogen": 6}, "nominal_atomic_percent": {"Si": 31.4, "La": 3.11, "O": 61.56, "N": 3.93}, "method": "One small cell of this glass, which a learned potential quenched from the melt. r²SCAN in the DFT code relaxed the atoms without spin, in a cell whose volume the potential had set, and HSE06 was run on the result. A gap lies between a cell's highest filled and lowest empty levels at Γ, so tail and defect states count. The formation energy is from the elements' crystals and O₂ and N₂ molecules, with no correction. The quench is many orders of magnitude faster than any real melt's, and the glass has no hydrogen or pores, so a deposited film may be denser or lighter. This composition may crystallise, unmix or lose nitrogen when it is really melted.", "check_against_measurements": "None of these values has been checked against measurements.", "atoms_in_the_cell": {"La": 1, "N": 3, "O": 49, "Si": 26}, "shows_crystalline_order": false, "formation_energy_ev_per_atom": -2.821, "r2scan_gap_ev": 3.64, "hse06_gap_ev": 4.73, "relaxation": {"converged": true, "steps": 9, "energy_change_ev": -0.122, "largest_force_left_ev_per_angstrom": 0.035}, "structure_from_the_learned_potential": {"cubic_cell_side_angstrom": 10.522, "positions_angstrom": {"La": [[0.365, 5.901, 8.692]], "N": [[0.617, 0.087, 9.585], [2.938, 4.201, 1.99], [6.067, 6.474, 8.901]], "O": [[0.339, 4.175, 6.644], [7.591, 5.423, 2.803], [5.27, 8.718, 10.217], [1.251, 8.434, 8.1], [4.034, 8.186, 8.052], [1.879, 6.729, 1.808], [2.332, 1.718, 2.768], [9.878, 8.065, 9.717], [4.173, 6.149, 3.425], [9.342, 9.467, 7.713], [3.549, 8.693, 3.436], [7.409, 0.744, 7.477], [8.452, 5.169, 7.685], [6.25, 4.939, 0.579], [8.535, 3.77, 1.107], [6.52, 2.011, 5.168], [8.408, 7.38, 4.226], [1.842, 10.375, 4.544], [8.848, 4.866, 5.058], [3.174, 3.71, 6.956], [5.69, 7.86, 2.074], [5.579, 2.464, 7.492], [7.735, 8.82, 0.711], [8.571, 6.298, 0.472], [4.577, 4.214, 9.12], [3.922, 6.121, 0.234], [5.761, 7.918, 4.614], [5.958, 2.161, 2.714], [5.765, 4.847, 6.831], [4.186, 1.982, 0.819], [9.583, 1.284, 1.146], [2.728, 8.327, 5.89], [4.11, 1.219, 4.573], [5.77, 10.443, 1.514], [2.253, 4.785, 4.684], [9.57, 2.46, 9.618], [1.714, 2.315, 5.307], [7.243, 6.96, 6.469], [2.236, 6.229, 7.492], [6.674, 8.939, 8.096], [4.6, 3.729, 4.231], [7.674, 9.39, 5.706], [10.066, 8.084, 1.779], [8.366, 2.869, 6.681], [1.482, 5.121, 10.339], [1.026, 7.98, 3.932], [6.961, 1.886, 0.278], [1.539, 2.279, 0.385], [10.228, 5.856, 3.093]], "Si": [[6.13, 8.973, 1.013], [6.952, 2.055, 6.71], [4.772, 7.633, 3.377], [4.689, 3.818, 7.555], [5.482, 8.104, 8.761], [8.779, 5.865, 3.805], [7.814, 9.745, 7.288], [2.748, 2.55, 1.433], [0.2, 1.435, 10.405], [9.17, 4.216, 6.473], [2.494, 1.29, 4.304], [2.285, 8.839, 4.445], [8.544, 2.325, 0.402], [2.556, 5.524, 0.929], [5.692, 1.508, 1.263], [7.702, 5.123, 1.226], [0.573, 7.159, 2.636], [5.182, 5.446, 9.991], [2.603, 7.779, 7.386], [7.244, 7.933, 5.2], [5.299, 2.267, 4.169], [3.476, 4.704, 3.571], [0.042, 9.33, 8.806], [1.884, 3.805, 5.937], [9.022, 7.872, 0.582], [6.874, 5.831, 7.521]]}}, "structure_relaxed_by_dft": {"cubic_cell_side_angstrom": 10.522, "positions_angstrom": {"La": [[0.403, 5.933, 8.717]], "N": [[0.554, 0.012, 9.706], [2.93, 4.208, 1.981], [6.066, 6.48, 8.905]], "O": [[0.37, 4.172, 6.656], [7.588, 5.345, 2.837], [5.227, 8.729, 10.201], [1.253, 8.387, 8.157], [4.067, 8.206, 7.993], [1.853, 6.747, 1.762], [2.399, 1.735, 2.795], [9.804, 8.014, 9.677], [4.17, 6.141, 3.408], [9.379, 9.462, 7.678], [3.539, 8.686, 3.447], [7.451, 0.741, 7.439], [8.494, 5.189, 7.685], [6.188, 4.942, 0.622], [8.538, 3.814, 1.019], [6.563, 2.034, 5.14], [8.369, 7.362, 4.203], [1.858, 10.389, 4.561], [8.902, 4.883, 5.07], [3.217, 3.709, 6.946], [5.678, 7.874, 2.066], [5.598, 2.442, 7.483], [7.7, 8.87, 0.685], [8.464, 6.343, 0.517], [4.613, 4.201, 9.128], [3.888, 6.13, 0.199], [5.736, 7.896, 4.624], [5.958, 2.174, 2.699], [5.812, 4.824, 6.859], [4.189, 2.016, 0.804], [9.573, 1.327, 1.208], [2.646, 8.29, 5.888], [4.153, 1.197, 4.597], [5.719, 10.46, 1.504], [2.266, 4.796, 4.693], [9.577, 2.4, 9.63], [1.764, 2.316, 5.326], [7.234, 6.964, 6.477], [2.297, 6.217, 7.542], [6.724, 8.945, 8.118], [4.576, 3.705, 4.232], [7.66, 9.38, 5.694], [10.045, 8.114, 1.727], [8.378, 2.886, 6.689], [1.476, 5.067, 10.341], [1.003, 8.026, 3.879], [6.968, 1.887, 0.284], [1.524, 2.257, 0.417], [10.215, 5.892, 3.057]], "Si": [[6.103, 8.999, 0.991], [6.974, 2.055, 6.693], [4.761, 7.636, 3.37], [4.72, 3.8, 7.567], [5.496, 8.12, 8.746], [8.783, 5.854, 3.795], [7.849, 9.738, 7.268], [2.745, 2.542, 1.434], [0.186, 1.398, 10.459], [9.204, 4.22, 6.488], [2.543, 1.291, 4.328], [2.268, 8.844, 4.443], [8.552, 2.325, 0.408], [2.535, 5.522, 0.919], [5.686, 1.532, 1.247], [7.662, 5.122, 1.239], [0.545, 7.199, 2.587], [5.166, 5.454, 9.995], [2.61, 7.778, 7.405], [7.228, 7.923, 5.192], [5.311, 2.258, 4.164], [3.475, 4.695, 3.563], [0.029, 9.307, 8.83], [1.921, 3.805, 5.941], [8.969, 7.89, 0.554], [6.9, 5.832, 7.531]]}}, "run_times": ["a learned potential's quench at 7 K/ps in LAMMPS, 4 melts to a run, 4 runs (400 atoms): 4,103 to 4,232 s each on 4 vCPUs (AMD EPYC).", "a learned potential's quench of 6 small cells in LAMMPS (81 atoms): 231 s on 4 vCPUs (AMD EPYC).", "r²SCAN relaxation, 6 runs (79 to 81 atoms): 38 to 100 s each on 16 vCPUs (Intel Xeon).", "r²SCAN single point, 6 runs (79 to 81 atoms): 9 to 22 s each on 16 vCPUs (AMD EPYC, Intel Xeon).", "HSE06 single point, 6 runs (79 to 81 atoms): 18 to 40 s each on 16 vCPUs (Intel Xeon)."]}